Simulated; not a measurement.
{"material": "Pm-3m VIr₃(100) on I-42m Cu₂ZnSiTe₄(001)", "family": "metals on semiconductors and insulators", "design": {"substrate": "Cu2ZnSiTe4", "film": "VIr3", "fit": 1}, "method": "One abrupt interface between two stoichiometric slabs in vacuum, at 0 K, with the film strained to the substrate. Indices are on the axes of each space group's standard setting. Each crystal was relaxed beforehand in r²SCAN+rVV10 in VASP. The learned potential PET-MAD ranked its faces and endings, and with D3 chose the arrangement, and but for magnetic metals and some other magnets set the film's thinning and inner displacements and each slab's far face, which DFT holds as they are. r²SCAN+rVV10 in our DFT code (PAW, 480 eV, dipole correction) relaxed up to 6 Å on each side of the interface, and the same atoms of each slab alone, for up to three pairs of endings. The values are those of the pair with the highest work of separation less the cost of its two cuts, which is the potential's less what the bare slabs gain in DFT. Band edges are those of the unstrained bulk crystals in HSE06, plus any spin–orbit shift from r²SCAN in VASP, lined up by the atoms' potentials in each slab's middle, and followed to the interface along any field there.", "check_against_measurements": {"summary": "The barriers were compared with published measurements on 249 pairs, whatever face was measured and with a pair's two barriers related by its measured gap, and were 0.45 eV off for electrons and 0.53 for holes (root mean square), with the largest misses on wide gaps. Their differences between two substrates under one metal beat predicting none, though for electrons only narrowly without the gaps of over 5 eV, but those between two metals on one substrate didn't: they were 0.44 eV off against 0.38, though 70% of those measured at 0.2 eV or more had the right sign. The works were compared with those of 62 pairs, mostly from liquid drops on ceramics or glass and then raised by 28% (the median by which the solid metals' calculated surface energies exceed their liquids' measured surface tensions), and were 0.76 J/m² too high on average, most of all on nitrides, SiC and diamond, and their differences were worse than predicting none (1.04 against 0.54 J/m²). The dipole is unchecked. Where two metals' barriers were calculated to differ by 0.65 eV or more, the measured difference was typically a third of that, so a ranking of metals is the calculation's, and may not hold in real contacts. The 25 electron barriers that were calculated at 0.6 eV or less, with 1.5 eV or more for holes, were 0.5 eV too low on average. About a fifth of the library was added after this comparison: most of its magnets, ordered alloys and semimetals, every crystal of over 24 atoms, and those with Pr, Nd or a noble gas. Eleven electron barriers with those metals, seven of them Cr's, were then 0.77 eV off, or 0.43 without Cr on BN, which was 2.2 eV too low. Three more were stopped unfinished.", "properties": {"electron barrier": {"bar": "missed, with an error in a change of substrate of 0.63 eV, against a bar of 0.40 and 1.31 for predicting no change", "least_change_taken_as_resolved": "0.65 eV"}, "hole barrier": {"bar": "missed, with an error in a change of substrate of 0.80 eV, against a bar of 0.40 and 1.71 for predicting no change", "least_change_taken_as_resolved": "0.8 eV"}}, "failed": {"a barrier's change between two metals on one substrate": "an error of 0.44 eV, against a bar of 0.40 and 0.38 for predicting no change", "work of separation": "an error in a change of 1.04 J/m², against a bar of 0.45 and 0.54 for predicting no change"}}, "warnings": ["Nothing tests how far the two crystals would react in time, or whether this interface could be grown. Other faces, endings or oxygen contents can give very different values."], "caution": "Some of these results are doubtful; see the notes after them.", "substrate": {"formula": "Cu2ZnSiTe4", "space_group": "I-42m", "lattice_lengths_A": [5.952, 5.952, 11.845], "face": "(001)", "cells_in_the_ending": 1, "outer_planes_before_relaxing": "Cu, Te₂ at 1.4 Å, ZnSi at 3.0 Å (the cut goes through a plane of Cu₂, and leaves it partly filled, with Cu)", "on_the_relaxed_bare_face": "each element's outermost atom lies at a depth of 0.0 Å for Te, 0.9 Å for Cu, 1.5 Å for Zn and 1.6 Å for Si", "hse06_gap_eV": 0.88, "r2scan_rvv10_gap_without_spin_orbit_coupling_eV": 0.5, "spin_orbit_coupling_included": true, "bare_ionisation_energy_eV": 5.05, "bare_electron_affinity_eV": 4.17}, "film": {"formula": "VIr3", "space_group": "Pm-3m", "lattice_lengths_A": [3.8, 3.8, 3.8], "face": "(100)", "cells_in_the_ending": 1, "outer_planes_before_relaxing": "VIr, Ir₂ at 1.9 Å", "on_the_relaxed_bare_face": "each element's outermost atom lies at a depth of 0.0 Å for Ir and 0.0 Å for V", "note": "The lattice lengths are the unstrained crystal's, and the bare levels the strained film's.", "bare_work_function_eV": 5.28}, "fit": "5 cells of VIr₃(100) on 2 of Cu₂ZnSiTe₄(001), with [02-1] along [110], in 70.9 Å² and 144 atoms; the film is strained by −0.9% and −0.9% in the plane and +0.7% along its normal", "values": {"electron_barrier_eV": 0.53, "hole_barrier_eV": 0.34, "work_of_separation_J_per_m2": 2.65, "shortest_distance_across_A": 2.61, "interface_dipole_eV": 0.57}, "standard_errors": {}, "definitions": {"electron_barrier_eV": "The substrate's conduction edge less the Fermi level.", "hole_barrier_eV": "The Fermi level less the substrate's valence edge.", "work_of_separation_J_per_m2": "The energy to part the interface into two relaxed slabs, with the film still strained.", "shortest_distance_across_A": "The shortest distance between an atom of the substrate and one of the film.", "interface_dipole_eV": "How far joining raises the film's levels against the substrate's, from where a common vacuum level puts them."}, "search": ["the learned potential PET-MAD, with D3's dispersion, relaxed 32 placings of 2 pairs of endings, and has a work of separation of 2.56 J/m² for this one", "Cu₂ZnSiTe₄ ends, before relaxing and in one cell of its face, in Cu, Te₂ at 1.4 Å, ZnSi at 3.0 Å (the cut goes through a plane of Cu₂, and leaves it partly filled, with Cu)", "VIr₃ ends, before relaxing and in one cell of its face, in VIr, Ir₂ at 1.9 Å"], "other_endings": ["in the same DFT with VIr₃ ending in Ir₂, VIr at 1.9 Å, which ranks 0.57 J/m² behind: electron barrier 0.63 eV, hole barrier 0.25 eV, dipole +0.39 eV and work of separation 2.08 J/m², with a bare work function of 5.19 eV for VIr₃ and Ir–Te nearest across (its joined cell's furthest atom, of Te, moved 2.01 Å; less sure, for charge in r²SCAN's own bands, a rearranged joined cell and a rearranged bare slab)"], "bonding": "shortest distance across 2.61 Å (Ir–Te, the film's atom first); contacts within 1.17 times their covalent radii and 0.7 Å of both atoms' shortest: Ir–Te 8.5 per nm² at 2.61–2.72 Å, Ir–Cu 5.6 per nm² at 2.62–2.70 Å, V–Te 8.5 per nm² at 2.65–2.82 Å, V–Cu 5.6 per nm² at 2.66–2.81 Å", "structure": {"cell_A": [[5.952, 5.952, 0.0], [-5.952, 5.952, 0.0], [0.0, 0.0, 50.4]], "symbols": "Cu Te Te Zn Si Te Te Cu Cu Te Te Zn Si Te Te Cu Cu Te Te Zn Si Te Te Cu Cu Te Te Zn Si Te Te Cu Cu Te Te Zn Si Te Te Cu Cu Te Te Zn Si Te Te Cu Cu Te Te Zn Si Te Te Cu Cu Te Te Zn Si Te Te Cu Ir Ir V Ir Ir Ir V Ir Ir Ir V Ir Ir Ir V Ir Ir Ir V Ir Ir Ir V Ir Ir Ir V Ir Ir Ir V Ir Ir Ir V Ir Ir Ir V Ir Ir Ir V Ir Ir Ir V Ir Ir Ir V Ir Ir Ir V Ir Ir Ir V Ir Ir Ir V Ir Ir Ir V Ir Ir Ir V Ir Ir Ir V Ir Ir Ir V Ir", "substrate_atoms": 64, "positions_from_the_learned_potential_A": [[2.96, 5.99, 6.99], [1.22, 4.36, 7.13], [-1.2, 7.56, 7.13], [-2.98, 8.92, 8.63], [5.95, 5.95, 8.7], [4.49, 4.51, 10.23], [-4.49, 7.39, 10.23], [-0.0, 8.93, 11.66], [2.98, 5.95, 11.66], [-1.54, 7.49, 13.08], [1.54, 4.42, 13.08], [5.95, 5.95, 14.62], [2.98, 2.98, 14.62], [1.54, 1.54, 16.15], [4.42, 4.42, 16.15], [2.98, 5.95, 17.58], [-0.0, 8.93, 17.58], [1.44, 4.51, 19.0], [-1.44, 7.39, 19.0], [2.98, 2.98, 20.54], [5.95, 5.95, 20.54], [4.51, 4.51, 22.08], [1.44, 1.44, 22.08], [-0.0, 8.93, 23.5], [2.98, 5.95, 23.5], [-1.58, 7.47, 25.01], [1.63, 4.35, 24.86], [0.0, 0.02, 26.33], [2.75, 2.85, 26.68], [-3.79, 5.88, 28.27], [-1.09, 9.92, 27.81], [1.12, 2.4, 28.27], [-2.99, 5.99, 6.99], [1.22, 10.31, 7.13], [-1.2, 1.61, 7.13], [2.97, 8.92, 8.63], [-0.0, 5.95, 8.7], [-1.46, 4.51, 10.23], [1.46, 7.39, 10.23], [-0.0, 2.98, 11.66], [-2.98, 5.95, 11.66], [4.42, 7.49, 13.08], [1.54, 10.37, 13.08], [-0.0, 5.95, 14.62], [2.98, 8.93, 14.62], [1.54, 7.49, 16.15], [-1.54, 4.42, 16.15], [-2.98, 5.95, 17.58], [-0.0, 2.98, 17.58], [1.44, 10.46, 19.0], [4.51, 7.39, 19.0], [2.98, 8.93, 20.54], [-0.0, 5.95, 20.54], [-1.44, 4.51, 22.08], [1.44, 7.39, 22.08], [-0.0, 2.98, 23.5], [-2.98, 5.95, 23.5], [4.31, 7.54, 25.02], [-4.39, 4.42, 24.85], [0.04, 5.88, 26.3], [2.7, 8.91, 26.67], [2.12, 5.95, 28.26], [-1.07, 3.97, 27.84], [1.13, 8.42, 28.28], [1.08, 2.32, 43.41], [4.65, 7.09, 43.41], [-0.71, 2.92, 41.66], [0.48, 0.54, 41.61], [1.08, 2.33, 39.68], [4.65, 7.09, 39.68], [-0.71, 2.92, 37.79], [0.48, 0.54, 37.79], [1.07, 2.33, 35.88], [4.65, 7.08, 35.88], [-0.7, 2.91, 34.03], [0.48, 0.53, 33.96], [1.09, 2.33, 32.03], [4.64, 7.08, 32.02], [-0.69, 2.87, 30.23], [0.45, 0.57, 30.13], [-1.3, 7.08, 43.41], [-3.68, 5.9, 43.41], [-3.09, 7.68, 41.66], [-1.9, 5.3, 41.61], [-1.31, 7.09, 39.68], [-3.69, 5.9, 39.68], [-3.09, 7.68, 37.79], [-1.9, 5.3, 37.79], [-1.31, 7.09, 35.88], [-3.69, 5.89, 35.88], [-3.09, 7.68, 34.03], [-1.91, 5.3, 33.95], [-1.33, 7.08, 32.02], [-3.68, 5.9, 32.01], [-3.09, 7.74, 30.24], [-1.88, 5.29, 30.07], [-0.11, 10.66, 43.41], [3.46, 3.52, 43.41], [4.05, 5.3, 41.66], [-0.71, 8.87, 41.61], [-0.12, 10.66, 39.68], [3.46, 3.51, 39.68], [4.05, 5.3, 37.79], [-0.71, 8.87, 37.79], [-0.12, 10.66, 35.88], [3.45, 3.51, 35.88], [4.05, 5.3, 34.04], [-0.72, 8.87, 33.96], [-0.11, 10.66, 32.02], [3.46, 3.53, 32.02], [4.1, 5.27, 30.19], [-0.68, 8.82, 30.12], [-2.49, 3.51, 43.41], [1.08, 8.28, 43.41], [1.67, 10.06, 41.66], [2.86, 7.68, 41.61], [-2.5, 3.52, 39.68], [1.07, 8.28, 39.68], [1.67, 10.06, 37.79], [2.86, 7.68, 37.79], [-2.5, 3.52, 35.88], [1.07, 8.27, 35.88], [1.68, 10.06, 34.03], [2.86, 7.69, 33.96], [-2.51, 3.51, 32.01], [1.07, 8.25, 32.06], [1.66, 10.03, 30.29], [2.85, 7.7, 30.14], [2.27, 5.89, 43.41], [-0.11, 4.71, 43.41], [0.48, 6.49, 41.66], [1.67, 4.11, 41.61], [2.27, 5.9, 39.68], [-0.12, 4.7, 39.68], [0.48, 6.49, 37.79], [1.67, 4.11, 37.79], [2.26, 5.9, 35.88], [-0.12, 4.7, 35.88], [0.49, 6.48, 34.02], [1.67, 4.12, 33.95], [2.27, 5.9, 32.03], [-0.13, 4.7, 32.02], [0.45, 6.51, 30.28], [1.68, 4.1, 30.14]], "relaxed_positions_A": [[2.96, 5.99, 6.99], [1.22, 4.36, 7.13], [-1.2, 7.56, 7.13], [-2.98, 8.92, 8.63], [5.95, 5.95, 8.7], [4.49, 4.51, 10.23], [-4.49, 7.39, 10.23], [0.0, 8.93, 11.66], [2.98, 5.95, 11.66], [-1.54, 7.49, 13.08], [1.54, 4.42, 13.08], [5.95, 5.95, 14.62], [2.98, 2.98, 14.62], [1.54, 1.54, 16.15], [4.42, 4.42, 16.15], [2.98, 5.95, 17.58], [0.0, 8.93, 17.58], [1.44, 4.51, 19.0], [-1.44, 7.39, 19.0], [2.98, 2.98, 20.54], [5.95, 5.95, 20.54], [4.51, 4.51, 22.08], [1.44, 1.44, 22.08], [0.0, 8.93, 23.5], [2.98, 5.95, 23.5], [-1.61, 7.49, 25.0], [1.61, 4.38, 24.84], [0.0, 0.05, 26.3], [2.7, 2.86, 26.66], [-3.78, 5.87, 28.3], [-1.08, 9.92, 27.82], [1.1, 2.38, 28.28], [-2.99, 5.99, 6.99], [1.22, 10.31, 7.13], [-1.2, 1.61, 7.13], [2.97, 8.92, 8.63], [-0.0, 5.95, 8.7], [-1.46, 4.51, 10.23], [1.46, 7.39, 10.23], [0.0, 2.98, 11.66], [-2.98, 5.95, 11.66], [4.42, 7.49, 13.08], [1.54, 10.37, 13.08], [0.0, 5.95, 14.62], [2.98, 8.93, 14.62], [1.54, 7.49, 16.15], [-1.54, 4.42, 16.15], [-2.98, 5.95, 17.58], [0.0, 2.98, 17.58], [1.44, 10.46, 19.0], [4.51, 7.39, 19.0], [2.98, 8.93, 20.54], [0.0, 5.95, 20.54], [-1.44, 4.51, 22.08], [1.44, 7.39, 22.08], [0.0, 2.98, 23.5], [-2.98, 5.95, 23.5], [4.29, 7.55, 25.02], [-4.39, 4.43, 24.84], [-0.0, 5.88, 26.28], [2.68, 8.93, 26.68], [2.13, 5.92, 28.28], [-1.06, 3.95, 27.85], [1.09, 8.35, 28.28], [1.08, 2.3, 43.43], [4.65, 7.06, 43.43], [-0.7, 2.89, 41.69], [0.48, 0.52, 41.64], [1.08, 2.3, 39.71], [4.65, 7.06, 39.71], [-0.71, 2.89, 37.81], [0.48, 0.51, 37.81], [1.08, 2.3, 35.9], [4.65, 7.06, 35.9], [-0.71, 2.89, 34.05], [0.48, 0.51, 33.98], [1.09, 2.3, 32.07], [4.64, 7.05, 32.05], [-0.71, 2.83, 30.23], [0.45, 0.56, 30.17], [-1.3, 7.06, 43.43], [-3.68, 5.87, 43.43], [-3.09, 7.65, 41.69], [-1.9, 5.28, 41.64], [-1.3, 7.06, 39.71], [-3.68, 5.87, 39.71], [-3.09, 7.66, 37.81], [-1.9, 5.28, 37.81], [-1.3, 7.06, 35.9], [-3.68, 5.87, 35.9], [-3.09, 7.66, 34.05], [-1.9, 5.28, 33.98], [-1.32, 7.06, 32.04], [-3.68, 5.87, 32.02], [-3.08, 7.72, 30.27], [-1.88, 5.24, 30.1], [-0.11, 10.63, 43.43], [3.46, 3.49, 43.43], [4.06, 5.27, 41.69], [-0.71, 8.85, 41.64], [-0.11, 10.63, 39.71], [3.46, 3.49, 39.71], [4.05, 5.27, 37.81], [-0.71, 8.85, 37.81], [-0.11, 10.63, 35.9], [3.46, 3.49, 35.9], [4.05, 5.28, 34.05], [-0.71, 8.85, 33.98], [-0.11, 10.63, 32.03], [3.47, 3.51, 32.03], [4.11, 5.26, 30.19], [-0.69, 8.81, 30.15], [-2.49, 3.49, 43.43], [1.08, 8.25, 43.43], [1.68, 10.03, 41.69], [2.86, 7.66, 41.64], [-2.49, 3.49, 39.71], [1.08, 8.25, 39.71], [1.67, 10.04, 37.81], [2.86, 7.66, 37.81], [-2.49, 3.49, 35.9], [1.08, 8.25, 35.9], [1.68, 10.04, 34.05], [2.86, 7.66, 33.99], [-2.51, 3.5, 32.04], [1.07, 8.23, 32.06], [1.67, 10.0, 30.29], [2.86, 7.65, 30.19], [2.27, 5.87, 43.43], [-0.11, 4.68, 43.43], [0.49, 6.46, 41.69], [1.67, 4.09, 41.64], [2.27, 5.87, 39.71], [-0.11, 4.68, 39.71], [0.48, 6.46, 37.81], [1.67, 4.09, 37.81], [2.27, 5.87, 35.9], [-0.11, 4.68, 35.9], [0.49, 6.46, 34.04], [1.67, 4.08, 33.98], [2.26, 5.87, 32.08], [-0.12, 4.68, 32.04], [0.44, 6.5, 30.28], [1.67, 4.08, 30.18]], "largest_force_eV_per_A": 0.015}, "notes_on_the_results": {"known_limit": "Against measurements of liquid metals on crystals with a gap, this method's works of separation did worse than predicting no change. They are those of ideal, clean faces, and can be many times the measured ones, above all on diamond, SiC and nitrides. Our DFT code often warns that a k-mesh, which is shifted off Γ, lacks the crystal's symmetry. For 107 bulk crystals with that warning, the HSE06 gaps were within 0.1 eV of VASP's. Its effect on the slabs is untested. ", "warnings": ["Cu₂ZnSiTe₄'s bare levels, and so the dipole, are those of its partly filled plane, and may be far from a real surface's. So may the line-up, where the crystals hardly bond.", "The joined cell has rearranged, moving an atom of Te in Cu₂ZnSiTe₄ by 1.8 Å, and another search could end elsewhere.", "Alone, the slab of Cu₂ZnSiTe₄ has rearranged, moving an atom of Cu by 2.4 Å. Its bare levels are that slab's, and the work is measured against it."]}, "run_times": ["structure search with the learned potential PET-MAD and D3 (144 atoms): 305 s on 16 vCPUs (AMD EPYC).", "r²SCAN+rVV10 potentials and edges of a bulk crystal in our DFT code (8 atoms): 8 s on 16 vCPUs (AMD EPYC).", "HSE06 band edges of a bulk crystal in our DFT code (8 atoms): 17 s on 16 vCPUs (AMD EPYC).", "r²SCAN+rVV10 relaxation of a slab in our DFT code, 5 runs (64 to 144 atoms): 74 to 717 s each on 16 vCPUs (Intel Xeon).", "r²SCAN+rVV10 single point of a slab in our DFT code, 2 runs (144 atoms): 303 to 438 s each on 60 vCPUs (Intel Xeon).", "r²SCAN+rVV10 single point of a slab in our DFT code, 3 runs (64 to 80 atoms): 76 to 163 s each on 16 vCPUs (Intel Xeon)."]}